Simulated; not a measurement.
{"series": "Pairs of Ti on a site of Mg with a defect on a site of Mg in rock-salt MgO, at the charge 0", "what_changes": "the partner", "about": "These values are gathered from the members' own records, and the series may have further members that aren't given here. A pair of members is compared in the methods that have both. The methods disagree on it if two put it in opposite orders, each by more than any stated margin, and it's otherwise too close to tell if one is within that margin. Signs are counted likewise. A percentage is null where the mean size is within the margin. Agreement between methods doesn't show that they're right.", "quantities": [{"quantity": "the relaxation volume, in Å³", "methods_and_checks": ["Plane-wave PAW DFT, from supercells' stresses, with each method on its own lattice. Against measurements, and as a share of their mean size, HSE06 missed the volumes of 12 dopants in Si, Ge, GaAs and diamond by 20% on average, the pressure shifts of 16 levels in Si, Ge, GaAs and InP by 19%, and the traceless dipoles of 6 defects in Si and diamond by 26%, with every clear sign right. Most of those levels' shifts are largely the band's own. No other host was checked, and so no oxide or nitride."], "members": [{"member": "Li on a site of Mg", "HSE06": 0.6, "DD-r²SCAN": 1.0, "r²SCAN": 0.6}, {"member": "Na on a site of Mg", "HSE06": 6.0, "DD-r²SCAN": 6.1, "r²SCAN": 5.9}, {"member": "Sc on a site of Mg", "HSE06": 8.3, "DD-r²SCAN": 9.1, "r²SCAN": 8.5}, {"member": "a vacancy of Mg", "HSE06": 0.9, "DD-r²SCAN": 1.0, "r²SCAN": 0.8}], "agreement": {"margin": 0.7, "all methods": {"on_each_member's_sign": {"agree": 3, "disagree": 0, "too_close_to_tell": 1}, "on_each_pair's_order": {"agree": 5, "disagree": 0, "too_close_to_tell": 1}}, "DD-r²SCAN against HSE06": {"on_each_member's_sign": {"agree": 3, "disagree": 0, "too_close_to_tell": 1}, "on_each_pair's_order": {"agree": 5, "disagree": 0, "too_close_to_tell": 1}, "mean_difference": 0.35, "mean_absolute_difference_as_percent_of_the_mean_size": 8.9, "mean_absolute_difference_in_changes_between_members_as_percent_of_their_mean_size": 8.5}, "r²SCAN against HSE06": {"on_each_member's_sign": {"agree": 3, "disagree": 0, "too_close_to_tell": 1}, "on_each_pair's_order": {"agree": 5, "disagree": 0, "too_close_to_tell": 1}, "mean_difference": 0.0, "mean_absolute_difference_as_percent_of_the_mean_size": 2.5, "mean_absolute_difference_in_changes_between_members_as_percent_of_their_mean_size": 3.5}}}]}